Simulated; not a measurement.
{"what": "One Ar atom of 25 eV hits Si(100)-(2×1), with one NH₂ and one H on each dimer, and every NH₂ on the same side of the row, along the normal, as an ion from a plasma would", "aimed_at": "a point 0.1 Å from the highest Si atom", "series": "Other records change one of the energy, the projectile, the angle, the aim and the surface.", "method": "Born–Oppenheimer dynamics on r²SCAN forces from plane-wave PAW DFT in VASP, at a cutoff of 400 eV, with the PAW files Si_GW, H_GW, N_GW_new and Ar_GW, the Γ point, Gaussian smearing of 0.08 eV and no dipole correction. Our script moved the atoms by velocity Verlet, with a varying time step. The slab was relaxed in r²SCAN, to forces of 0.03 eV/Å, and starts at rest, with no thermal or zero-point motion. The Ar arrives as a neutral atom with 25 eV far from the surface, and stands for an ion that has been neutralised on its way in. The atoms at the slab's back are on weak springs, with friction and a mass of at least 16 daltons, so that they take up the shock as a deep solid would. Atoms over 6.1 Å to the side of the first contact have a weaker friction, which takes up what would have spread sideways, unless the projectile has touched them or they're off their sites. Spin-polarised states are tried as atoms come loose. They're also tried every 70 steps while a bond is broken. From 267 fs on, up to 32 more trials come every four steps while a recoil of B, C, N, O, S, Se, Mo or W that has been torn from its bonds has no moment, or has come back with a high spin (when a lower one is tried), and up to 20 of them every ten steps while a bond is broken and there's no spin. A torn recoil counts as loose. If a trial's state is lower, and the atom or group that gains the moment is loose, that gets the difference back as motion, having been pulled back by too high a state. Otherwise the difference is lost. Whatever comes clear of the slab is taken out of the cell, and its energy is corrected for the rest of its way by calculating it and the slab apart. The run ends 60 fs after the last atom had 1 eV or was on its way out, or at a limit of time or steps. It goes on for up to 510 fs after the hardest collision while a halogen, or a projectile heavier than He, is driven in and most of the energy is potential, since it may then rebound. If a bond has changed, an atom other than H is over 2 Å from its place, or the slab has gained or lost an atom, it's then relaxed with its back held, which is a sudden quench.", "surface": "The slab was cut from the bulk crystal, with 7 atomic layers and an H-capped back. The lowest 2 layers and their H are held. The top's arrangement is the lowest in DFT of several that annealing with the learned potential PET-MAD-S proposed. For this impact it was repeated sideways, to 2 times the area and thickened by 2.7 Å of its crystal. The cell is Si₁₄₄N₈H₅₆, over 236 Å², and 13.9 Å thick. Here only 64 atoms count as its back, and the rest are free.", "known_errors": "This is one trajectory, and no yield or mean. The first collision changes smoothly with the aim and the energy, but what leaves and what damage stays can change wholly with a shift of a few tenths of an Å, as a real surface's vibrations would bring. The surface is undamaged, where one under a plasma is soon disordered. The electrons stay in their ground state, so an ion's neutralisation energy and any heating of the electrons are left out. Along the part of its path that lies no more than 1 Å outside the slab, Lindhard and Scharff's formula puts the projectile's loss to them at 0.6 eV (3% of its energy), which is only a rough guide for so slow an atom. The usual cells' sizes and frictions were tested with the learned potential NEP89 and a ZBL repulsion, on 780 impacts of Ar at 25 to 75 eV on 13 surfaces, against cells of about 800 to 1,500 atoms, which for the amorphous ones were wider but no deeper. The projectile's fate was the same in 97%, and the energy that it kept differed by a mean 0.4% of the impact's. Where either cell lost an atom off its top, both lost as many in about 70%. The counts of broken bonds differed by 28% of their mean. This sort of impact hasn't been checked against measurements.", "doubts": ["Some of these results are doubtful; see the notes after them."], "depths": "Depths count down from the host's top, which is the highest atom of its own elements in the slab at rest, outside any loose molecule, and are negative above that. Bonds are judged by distance.", "first_atoms_near_the_line_of_flight_in_r²SCAN": [{"atom": "H", "depth_Å": -2.26, "off_the_line_by_Å": 0.85, "bonded_to": "1 N", "its_shortest_bond_Å": 1.02, "Bader_charge_e": 0.47}, {"atom": "N", "depth_Å": -1.65, "off_the_line_by_Å": 0.61, "bonded_to": "1 Si and 2 H", "its_shortest_bond_Å": 1.02, "Bader_charge_e": -1.7}, {"atom": "H", "depth_Å": -1.77, "off_the_line_by_Å": 1.61, "bonded_to": "1 N", "its_shortest_bond_Å": 1.02, "Bader_charge_e": 0.48}, {"atom": "Si", "depth_Å": 0.0, "off_the_line_by_Å": 0.1, "bonded_to": "3 Si and 1 N", "its_shortest_bond_Å": 1.74, "Bader_charge_e": 0.88}], "the_hardest_collision": {"about": "The step with the greatest force on the projectile, before anything had left. Its potential energy counts from the slab at rest and the projectile far away, and is a single point in each method on r²SCAN's structures. ", "fs": 22.3, "depth_Å": -2.91, "nearest_atom": "N", "distance_Å": 1.73, "r²SCAN_force_eV_per_Å": 18.8, "the_projectile's_kinetic_energy_eV": 12.77, "potential_energy_eV": {"r²SCAN": 7.77, "r²SCAN+rVV10": 7.66, "PBEsol": 7.23, "RPBE": 7.99}, "the_methods'_spread": "0.76 eV, which is 3% of the impact's energy"}, "starting_structure": {"about": "36 atoms at and beneath the first contact, relaxed in r²SCAN. All places are in Cartesian Å, with x and y from the aim, and z from the host's top. The line of flight crosses x = y = 0 at z = 0.00.", "cell": [[10.872, 10.872, 0.0], [-10.872, 10.872, 0.0], [0.0, 0.0, 27.9]], "r²SCAN_gap_on_these_k-points_eV": 1.22, "atoms": ["H -0.81 -0.25 2.26", "H 1.91 2.47 2.26", "H -3.52 -2.97 2.26", "H -0.90 1.33 1.77", "H -3.62 -1.39 1.77", "H 1.81 4.05 1.77", "N -0.40 0.46 1.65", "N -3.12 -2.26 1.65", "N 2.32 3.17 1.65", "H 1.97 -2.14 1.37", "H 4.69 0.58 1.37", "H -3.47 3.30 1.37", "H -0.75 -4.86 1.37", "Si -0.09 -0.03 0.00", "Si 2.62 2.68 0.00", "Si -2.81 -2.75 0.00", "Si 1.59 -1.76 -0.03", "Si 4.31 0.95 -0.03", "Si -3.84 3.67 -0.03", "Si -1.12 -4.48 -0.03", "Si 0.84 1.74 -1.24", "Si -1.88 -0.98 -1.24", "Si 3.40 -0.85 -1.24", "Si 0.68 -3.56 -1.24", "Si -2.04 4.59 -1.24", "Si -4.76 1.87 -1.24", "Si 3.56 4.45 -1.24", "Si -0.60 3.16 -2.48", "Si -3.32 0.44 -2.48", "Si 2.11 0.44 -2.73", "Si -0.60 -2.28 -2.73", "Si -1.97 1.80 -3.87", "Si 0.75 -0.92 -4.05", "Si 3.47 1.80 -4.05", "Si -1.97 -3.63 -4.05", "Si -0.64 0.47 -5.32"]}, "notes_on_the_results": {"doubts": ["The run reached its limit of steps at 330 fs, so more might yet have happened."]}, "run_times": ["r²SCAN relaxation in VASP (208 atoms): 1,572 s on 32 vCPUs (AMD EPYC).", "single points of a free atom or molecule in VASP, in several spin states (r²SCAN) (1 atoms): 32 s on 16 vCPUs (AMD EPYC).", "a leg of a r²SCAN trajectory in VASP, 9 runs (209 atoms): 6,673 to 7,422 s each on 32 vCPUs (AMD EPYC, Intel Xeon).", "single points in VASP (r²SCAN, r²SCAN+rVV10, PBEsol, RPBE), 2 runs (208 to 209 atoms): 380 to 420 s each on 32 vCPUs (AMD EPYC).", "single points of a free atom or molecule in VASP, in several spin states (r²SCAN, r²SCAN+rVV10, PBEsol, RPBE) (1 atoms): 54 s on 16 vCPUs (AMD EPYC).", "r²SCAN single point in VASP, with Bader's charges by critic2 (208 atoms): 477 s on 32 vCPUs (AMD EPYC)."]}